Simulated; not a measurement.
{"material": "P6₃mc CdSe(11-20) on R-3m BaSiF₆(10-10)", "family": "junctions of semiconductors and insulators", "design": {"substrate": "BaSiF6", "film": "CdSe", "fit": 1}, "method": "One abrupt interface between two stoichiometric slabs in vacuum, at 0 K, with the film strained to the substrate. Indices are on the axes of each space group's standard setting. Each crystal was relaxed beforehand in r²SCAN+rVV10 in VASP. The learned potential PET-MAD ranked its faces and endings, and with D3 chose the arrangement, and but for magnetic metals and some other magnets set the film's thinning and inner displacements and each slab's far face, which DFT holds as they are. r²SCAN+rVV10 in our DFT code (PAW, 480 eV, dipole correction) relaxed up to 6 Å on each side of the interface, and the same atoms of each slab alone, for up to three pairs of endings. The values are those of the pair with the highest work of separation less the cost of its two cuts, which is the potential's less what the bare slabs gain in DFT. Band edges are those of the unstrained bulk crystals in HSE06, plus any spin–orbit shift from r²SCAN in VASP, lined up by the atoms' potentials in each slab's middle, and followed to the interface along any field there.", "check_against_measurements": {"summary": "The valence offsets were compared with published measurements on 103 pairs, whatever face was measured, and the conduction offsets on 40, many of them derived from measured gaps. They were 0.91 and 0.93 eV off (root mean square). Half of the valence offsets were within 0.38 eV, but 19 missed by over 1 eV, and the worst by 3.9 eV. Sorted afterwards, those with a face that is said to be made neutral by a partly filled plane, or with a warning of a field, did no better than predicting no change, and those with a gap of over 6 eV were about 1.2 eV off. The work and the dipole are unchecked. About a fifth of the library was added after this comparison: most of its magnets, ordered alloys and semimetals, every crystal of over 24 atoms, and those with Pr, Nd or a noble gas.", "properties": {"valence offset": {"bar": "missed, with a mean error in a change of 0.92 eV, against a bar of 0.35 and 1.76 for predicting no change", "least_change_taken_as_resolved": "0.95 eV"}, "conduction offset": {"bar": "missed, with a mean error in a change of 0.70 eV, against a bar of 0.35 and 1.42 for predicting no change", "least_change_taken_as_resolved": "0.95 eV"}}}, "warnings": ["Nothing tests how far the two crystals would react in time, or whether this interface could be grown. Other faces, endings or oxygen contents can give very different values."], "substrate": {"formula": "BaSiF6", "space_group": "R-3m", "lattice_lengths_A": [7.131, 7.131, 6.939], "face": "(10-10)", "cells_in_the_ending": 1, "outer_planes_before_relaxing": "F, F₂ at 0.7 Å, BaSi at 1.4 Å, F₃ at 2.1 Å", "on_the_relaxed_bare_face": "each element's outermost atom lies at a depth of 0.0 Å for F, 1.3 Å for Si and 1.5 Å for Ba", "hse06_gap_eV": 10.32, "r2scan_rvv10_gap_without_spin_orbit_coupling_eV": 8.84, "spin_orbit_coupling_included": true, "bare_ionisation_energy_eV": 10.5, "bare_electron_affinity_eV": 0.18}, "film": {"formula": "CdSe", "space_group": "P6_3mc", "lattice_lengths_A": [4.328, 4.328, 7.049], "face": "(11-20)", "cells_in_the_ending": 1, "outer_planes_before_relaxing": "Cd₂Se₂, Cd₂Se₂ at 2.2 Å", "on_the_relaxed_bare_face": "each element's outermost atom lies at a depth of 0.0 Å for Se and 0.7 Å for Cd", "note": "The lattice lengths are the unstrained crystal's, and the bare levels the strained film's.", "hse06_gap_eV": 1.46, "r2scan_rvv10_gap_without_spin_orbit_coupling_eV": 1.08, "spin_orbit_coupling_included": true, "bare_ionisation_energy_eV": 6.05, "bare_electron_affinity_eV": 4.6}, "fit": "1 cell of CdSe(11-20) on 1 of BaSiF₆(10-10), with [0001] along [0001], in 49.5 Å² and 116 atoms; the film is strained by −1.6% and −4.9% in the plane and +3.9% along its normal", "values": {"valence_offset_eV": 4.83, "conduction_offset_eV": -4.03, "work_of_separation_J_per_m2": 0.34, "shortest_distance_across_A": 2.49, "interface_dipole_eV": 0.38, "alignment": "straddling (type I), with the lower conduction edge in CdSe and the higher valence edge in CdSe"}, "standard_errors": {}, "definitions": {"valence_offset_eV": "The film's valence edge less the substrate's.", "conduction_offset_eV": "The film's conduction edge less the substrate's.", "work_of_separation_J_per_m2": "The energy to part the interface into two relaxed slabs, with the film still strained.", "shortest_distance_across_A": "The shortest distance between an atom of the substrate and one of the film.", "interface_dipole_eV": "How far joining raises the film's levels against the substrate's, from where a common vacuum level puts them."}, "search": ["the learned potential PET-MAD, with D3's dispersion, relaxed 32 placings, and has a work of separation of 0.35 J/m² for this one", "BaSiF₆ ends, before relaxing and in one cell of its face, in F, F₂ at 0.7 Å, BaSi at 1.4 Å, F₃ at 2.1 Å", "CdSe ends, before relaxing and in one cell of its face, in Cd₂Se₂, Cd₂Se₂ at 2.2 Å"], "other_endings": [], "bonding": "shortest distance across 2.49 Å (Cd–F, the film's atom first); contacts within 1.17 times their covalent radii and 0.7 Å of both atoms' shortest: Se–Ba 2.0 per nm² at 3.29 Å", "structure": {"cell_A": [[6.939, 0.0, 0.0], [0.0, 7.131, 0.0], [0.0, 0.0, 57.6]], "symbols": "F F F Ba Si F F F F F F Ba Si F F F F F F Ba Si F F F F F F Ba Si F F F F F F Ba Si F F F F F F Ba Si F F F F F F Ba Si F F F F F F Ba Si F F F F F F Ba Si F F F Cd Cd Se Se Cd Cd Se Se Cd Cd Se Se Cd Cd Se Se Cd Cd Se Se Cd Cd Se Se Cd Cd Se Se Cd Cd Se Se Cd Cd Se Se Cd Cd Se Se Cd Cd Se Se", "substrate_atoms": 72, "positions_from_the_learned_potential_A": [[4.62, 7.13, 6.99], [6.69, 1.18, 7.65], [6.7, 5.97, 7.65], [2.18, 0.0, 8.46], [5.69, 0.0, 8.28], [4.69, 5.93, 9.01], [4.68, 1.2, 9.01], [0.15, 3.57, 9.11], [6.65, 0.01, 9.73], [2.2, 4.74, 9.65], [2.19, 2.39, 9.65], [4.72, 3.57, 10.43], [1.2, 3.57, 10.39], [0.26, 2.37, 11.15], [0.26, 4.76, 11.15], [2.46, 7.13, 11.15], [2.27, 3.57, 11.71], [4.46, 1.18, 11.83], [4.46, 5.95, 11.83], [6.92, 0.0, 12.49], [3.47, 7.13, 12.52], [2.47, 5.94, 13.2], [2.47, 1.19, 13.2], [4.78, 3.57, 13.21], [4.47, 7.13, 13.89], [6.78, 4.75, 13.89], [6.78, 2.38, 13.89], [2.31, 3.57, 14.58], [5.78, 3.57, 14.58], [4.78, 2.38, 15.26], [4.78, 4.75, 15.26], [0.16, 7.13, 15.26], [6.78, 3.57, 15.95], [2.16, 1.19, 15.95], [2.16, 5.94, 15.95], [4.63, 7.13, 16.63], [1.16, 7.13, 16.63], [0.16, 5.94, 17.32], [0.16, 1.19, 17.32], [2.47, 3.57, 17.32], [2.16, 7.13, 18.01], [4.47, 4.75, 18.01], [4.47, 2.38, 18.01], [6.94, 3.57, 18.69], [3.47, 3.57, 18.69], [2.47, 2.38, 19.38], [2.47, 4.75, 19.38], [4.78, 7.13, 19.38], [4.47, 3.57, 20.06], [6.78, 1.19, 20.07], [6.78, 5.94, 20.07], [2.32, 7.13, 20.73], [5.79, 0.0, 20.75], [4.8, 5.95, 21.47], [4.79, 1.19, 21.44], [0.05, 3.51, 21.57], [6.8, 0.01, 22.11], [2.05, 4.73, 22.08], [2.07, 2.34, 22.19], [4.54, 3.57, 22.82], [1.12, 3.57, 22.89], [0.14, 2.42, 23.68], [0.11, 4.76, 23.58], [2.69, 7.03, 23.5], [2.18, 3.65, 24.16], [4.64, 1.13, 24.25], [4.61, 5.88, 24.44], [0.16, 7.13, 24.79], [3.57, 7.12, 24.95], [2.51, 6.04, 25.66], [2.58, 1.26, 25.45], [4.49, 0.12, 26.39], [3.01, 1.46, 49.92], [6.48, 2.96, 49.92], [0.65, 0.76, 50.61], [4.12, 3.67, 50.61], [3.42, 4.61, 48.27], [6.9, 6.94, 48.28], [0.77, 4.44, 48.14], [4.24, 7.11, 48.14], [3.38, 1.05, 45.89], [6.85, 3.38, 45.89], [0.76, 0.9, 45.97], [4.22, 3.53, 45.97], [3.41, 4.57, 43.7], [6.88, 6.99, 43.7], [0.78, 4.51, 43.69], [4.25, 7.05, 43.7], [3.41, 1.0, 41.45], [6.88, 3.42, 41.45], [0.78, 0.94, 41.45], [4.25, 3.48, 41.45], [3.41, 4.57, 39.2], [6.88, 6.99, 39.2], [0.78, 4.51, 39.2], [4.25, 7.05, 39.2], [3.41, 1.0, 36.95], [6.88, 3.42, 36.95], [0.78, 0.94, 36.95], [4.25, 3.48, 36.95], [3.41, 4.57, 34.7], [6.88, 6.99, 34.7], [0.78, 4.51, 34.7], [4.25, 7.05, 34.7], [3.43, 1.04, 32.45], [6.85, 3.37, 32.5], [0.79, 0.91, 32.48], [4.23, 3.54, 32.42], [3.48, 4.58, 30.06], [6.85, 6.91, 30.25], [0.83, 4.46, 30.3], [4.22, 7.11, 30.19], [3.25, 1.34, 28.08], [6.54, 3.02, 28.52], [0.71, 0.77, 27.98], [4.22, 3.71, 27.73]], "relaxed_positions_A": [[4.62, 7.13, 6.99], [6.69, 1.18, 7.65], [6.7, 5.97, 7.65], [2.18, 0.0, 8.46], [5.69, 0.0, 8.28], [4.69, 5.93, 9.01], [4.68, 1.2, 9.01], [0.15, 3.57, 9.11], [6.65, 0.01, 9.73], [2.2, 4.74, 9.65], [2.19, 2.39, 9.65], [4.72, 3.57, 10.43], [1.2, 3.57, 10.39], [0.26, 2.37, 11.15], [0.26, 4.76, 11.15], [2.46, 7.13, 11.15], [2.27, 3.57, 11.71], [4.46, 1.18, 11.83], [4.46, 5.95, 11.83], [6.92, 0.0, 12.49], [3.47, 7.13, 12.52], [2.47, 5.94, 13.2], [2.47, 1.19, 13.2], [4.78, 3.57, 13.21], [4.47, 7.13, 13.89], [6.78, 4.75, 13.89], [6.78, 2.38, 13.89], [2.31, 3.57, 14.58], [5.78, 3.57, 14.58], [4.78, 2.38, 15.26], [4.78, 4.75, 15.26], [0.16, 7.13, 15.26], [6.78, 3.57, 15.95], [2.16, 1.19, 15.95], [2.16, 5.94, 15.95], [4.63, 7.13, 16.63], [1.16, 7.13, 16.63], [0.16, 5.94, 17.32], [0.16, 1.19, 17.32], [2.47, 3.57, 17.32], [2.16, 7.13, 18.01], [4.47, 4.75, 18.01], [4.47, 2.38, 18.01], [6.94, 3.57, 18.69], [3.47, 3.57, 18.69], [2.47, 2.38, 19.38], [2.47, 4.75, 19.38], [4.78, 7.13, 19.38], [4.47, 3.57, 20.06], [6.78, 1.19, 20.07], [6.78, 5.94, 20.07], [2.32, 7.13, 20.75], [5.79, 0.0, 20.75], [4.8, 5.95, 21.45], [4.79, 1.19, 21.43], [0.05, 3.51, 21.54], [6.8, 0.01, 22.11], [2.05, 4.74, 22.06], [2.07, 2.35, 22.16], [4.54, 3.56, 22.85], [1.12, 3.57, 22.86], [0.14, 2.41, 23.65], [0.11, 4.76, 23.56], [2.67, 7.04, 23.45], [2.17, 3.64, 24.14], [4.63, 1.13, 24.19], [4.6, 5.89, 24.37], [0.14, 7.13, 24.81], [3.56, 7.13, 24.9], [2.51, 6.04, 25.6], [2.57, 1.26, 25.4], [4.49, 0.12, 26.33], [3.03, 1.47, 49.88], [6.5, 2.96, 49.88], [0.68, 0.76, 50.58], [4.15, 3.67, 50.58], [3.45, 4.61, 48.24], [6.92, 6.94, 48.24], [0.79, 4.44, 48.11], [4.26, 7.11, 48.11], [3.41, 1.05, 45.86], [6.88, 3.38, 45.86], [0.78, 0.9, 45.94], [4.25, 3.53, 45.94], [3.43, 4.57, 43.66], [6.9, 6.99, 43.66], [0.81, 4.51, 43.66], [4.28, 7.05, 43.66], [3.43, 1.01, 41.41], [6.9, 3.42, 41.41], [0.81, 0.95, 41.41], [4.28, 3.48, 41.41], [3.43, 4.57, 39.17], [6.9, 6.99, 39.17], [0.81, 4.51, 39.17], [4.28, 7.05, 39.17], [3.43, 1.01, 36.92], [6.9, 3.42, 36.92], [0.81, 0.95, 36.92], [4.28, 3.48, 36.92], [3.43, 4.57, 34.67], [6.9, 6.99, 34.67], [0.81, 4.51, 34.67], [4.28, 7.05, 34.67], [3.45, 1.05, 32.43], [6.87, 3.38, 32.48], [0.82, 0.91, 32.43], [4.25, 3.55, 32.36], [3.51, 4.59, 30.0], [6.87, 6.9, 30.23], [0.86, 4.45, 30.24], [4.25, 7.13, 30.15], [3.25, 1.37, 28.09], [6.53, 3.02, 28.49], [0.73, 0.78, 27.95], [4.24, 3.71, 27.63]], "largest_force_eV_per_A": 0.033}, "run_times": ["structure search with the learned potential PET-MAD and D3 (116 atoms): 663 s on 16 vCPUs (AMD EPYC).", "r²SCAN+rVV10 potentials and edges of a bulk crystal in our DFT code, 2 runs (4 to 8 atoms): 6 to 7 s each on 16 vCPUs (AMD EPYC, Intel Xeon).", "HSE06 band edges of a bulk crystal in our DFT code, 2 runs (4 to 8 atoms): 8 to 26 s each on 16 vCPUs (AMD EPYC, Intel Xeon).", "r²SCAN+rVV10 relaxation of a slab in our DFT code, 3 runs (44 to 116 atoms): 34 to 293 s each on 16 vCPUs (Intel Xeon).", "r²SCAN+rVV10 single point of a slab in our DFT code, 3 runs (44 to 116 atoms): 63 to 241 s each on 16 vCPUs (Intel Xeon)."]}